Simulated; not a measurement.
{"property": "how strain changes a point defect's energies", "host": "polar Hf0.5Zr0.5O2 with its cations ordered", "formula": "HfZrO4", "defect": "Mn on a site of Hf", "symbol": "Mn_Hf", "method": "Plane-wave PAW DFT, in a supercell of 144 sites with one k-point away from Γ, Gaussian smearing of 0.01 eV and no symmetry, at 0 K and without vibrations, dispersion or spin–orbit coupling. Each charge starts from its own lowest site, structure and spin, which a search of many sites, rebonded shapes and random moves had found in r²SCAN and HSE06, without strain. HSE06 relaxed the atoms to 0.005 eV/Å without strain, and to 0.01 at each strain of the series. DD-r²SCAN and r²SCAN each moved the atoms again, without strain. Each method has its own lattice and elastic constants, and its cutoff's middle is 510 eV in HSE06, 570 eV in DD-r²SCAN and 570 eV in r²SCAN. DD-r²SCAN is a dielectric-dependent global hybrid on r²SCAN, whose 20.5% of exact exchange is the inverse of r²SCAN's optical permittivity. Each relaxed cell was searched for lower electronic states, with an open shell's net spin held. A strained one starts from the unstrained structure and magnetic order, so another form may come lower under strain. Dipoles come from the stress less the perfect supercell's, averaged over the defect's own symmetry. Charged formation energies have Kumagai and Oba's correction, with r²SCAN's static permittivity and its slope in the strain. Their dipoles take the band edge's own slope, in place of the program's estimated offset.", "known_error": "Against measurements, and as a share of their mean size, HSE06 missed the volumes of 12 dopants in Si, Ge, GaAs and diamond by 20% on average, the pressure shifts of 16 levels in Si, Ge, GaAs and InP by 19%, and the traceless dipoles of 6 defects in Si and diamond by 26%, with every clear sign right. Most of those levels' shifts are largely the band's own. No other host was checked, and so no oxide or nitride.", "definitions": "Strain and stress are positive in tension. The conventional cell's a lies along x and its b in the plane of x and y, and tensors are listed as xx, yy, zz, yz, xz and xy. The elastic dipole is minus the formation energy's slope in the strain, with the atoms' chemical potentials fixed. The relaxation volume is that energy's slope in the pressure, where 1 Å³ is 6.24 meV/GPa. It's the crystal's change of volume at a fixed number of sites. An atom's listed neighbours are only its nearest, and may leave out bonds that are over about a tenth longer. A charged defect's values depend on where its electrons go, and have the Fermi level tied to the valence band's top unless they name the conduction band. Where a strain splits either edge, dipoles and slopes take its mean, while the series takes the highest valence state and the lowest conduction one. Under biaxial strain the crystal is a film on the named plane with a free face, and under uniaxial stress a bar along the named direction with free sides, both by linear elasticity. The values hold only for the printed form and its copies under the host's symmetry. Any form on an unlike site or along an unlike bond wasn't strained, though it can lie close in energy and have slopes of the other sign.", "notes": ["By the search it can also take the charge +1, at which it wasn't strained.", "All the methods share a supercell and k-point that needn't have the host's symmetry. Where an unpaired electron has nearly equal orbitals to choose from, that can pick one or turn the dipole."], "host_crystal": {"space_group": "Pc", "a_b_c_Å": {"HSE06": [5.256, 5.046, 5.072], "DD-r²SCAN": [5.242, 5.034, 5.059], "r²SCAN": [5.265, 5.051, 5.078]}, "β_in_HSE06_degrees": 90.2, "volume_per_atom_Å3": {"HSE06": 11.21, "DD-r²SCAN": 11.13, "r²SCAN": 11.25}, "bulk_modulus_GPa": {"HSE06": 215, "DD-r²SCAN": 227, "r²SCAN": 214}, "elastic_constants_in_HSE06_GPa": {"C11": 370, "C12": 141, "C13": 105, "C22": 415, "C23": 132, "C25": 3, "C33": 406, "C35": 3, "C44": 95, "C46": -2, "C55": 88, "C66": 130}, "band_gap_eV": {"HSE06": 5.63, "DD-r²SCAN": 6.36, "r²SCAN": 4.47}, "gap_under_pressure_meV_per_GPa": {"HSE06": 10.9, "DD-r²SCAN": 13.5, "r²SCAN": 13.0}, "dipole_to_add_per_unit_charge_for_the_conduction_band_in_HSE06_eV": [-0.3, 3.6, 4.3, 0.0, 0.6, 0.0]}, "states": [{"charge": 0, "net_spin_μB": 3, "structure_in_HSE06": {"point_group_within_0.04_Å": "1", "in_words": "One Mn has 6 O at 1.84 to 2.07 Å, and lies 0.33 Å from a site of Hf, which in the perfect crystal has 7 neighbours at a mean 2.15 Å. The host's other largest moves are O by 0.31 Å. The largest moments, in μB, are 2.95 on Mn.", "nearest_atoms_Å": ["Mn 0.00 0.00 0.00", "O 0.28 -0.91 1.58", "O 1.48 -0.86 -0.79", "O -1.04 -1.38 -0.82", "O 1.03 1.35 1.03", "O -1.50 1.03 0.93", "O 0.69 1.36 -1.41", "O -2.01 1.29 -1.61"]}, "Bader_charges_and_volumes_in_HSE06": "Mn +2.06 e and 7.2 Å³; the perfect host's Hf +2.78 e and 9.7 Å³; the perfect host's O -1.38 e and 11.9 Å³; the perfect host's Zr +2.74 e and 9.8 Å³", "elastic_dipole_eV": {"HSE06": [-1.0, -7.5, -4.7, -4.7, 3.3, -2.5], "DD-r²SCAN": [-1.7, -7.7, -5.0, -4.8, 3.3, -2.5], "r²SCAN": [-1.2, -6.9, -4.5, -4.4, 3.1, -2.5]}, "relaxation_volume_Å3": {"HSE06": -3.1, "DD-r²SCAN": -3.3, "r²SCAN": -3.0}, "slopes_of_the_formation_energy": {"meV_per_%_of_biaxial_strain": {"(0 0 1)": {"HSE06": 57, "DD-r²SCAN": 65, "r²SCAN": 54}}, "meV_per_%_of_strain_under_uniaxial_stress": {"[1 0 0]": {"HSE06": -20, "DD-r²SCAN": -16, "r²SCAN": -18}}}}, {"charge": -1, "net_spin_μB": 4, "structure_in_HSE06": {"point_group_within_0.04_Å": "1", "in_words": "One Mn has 5 O at 1.93 to 2.12 Å, and lies 0.24 Å from a site of Hf, which in the perfect crystal has 7 neighbours at a mean 2.15 Å. The largest moments, in μB, are 3.74 on Mn.", "nearest_atoms_Å": ["Mn 0.00 0.00 0.00", "O -0.96 1.46 -0.81", "O 1.57 0.83 -0.81", "O -1.45 -1.04 0.99", "O 1.12 -1.40 1.04", "O 0.45 0.89 1.87"]}, "Bader_charges_and_volumes_in_HSE06": "Mn +1.89 e and 8.3 Å³", "elastic_dipole_eV": {"HSE06": [-3.8, -3.9, 0.4, 5.1, 2.0, 0.3], "DD-r²SCAN": [-4.0, -4.1, 0.2, 5.1, 2.0, 0.2], "r²SCAN": [-3.9, -3.9, 0.4, 4.7, 1.9, 0.2]}, "relaxation_volume_Å3": {"HSE06": -1.8, "DD-r²SCAN": -1.8, "r²SCAN": -1.8}, "relaxation_volume_with_the_Fermi_level_at_the_conduction_band_Å3": {"HSE06": -3.5, "DD-r²SCAN": -4.0, "r²SCAN": -3.9}, "slopes_of_the_formation_energy": {"meV_per_%_of_biaxial_strain": {"(0 0 1)": {"HSE06": 79, "DD-r²SCAN": 83, "r²SCAN": 80}}, "meV_per_%_of_strain_under_uniaxial_stress": {"[1 0 0]": {"HSE06": 27, "DD-r²SCAN": 28, "r²SCAN": 27}}}}, {"charge": -2, "net_spin_μB": 5, "structure_in_HSE06": {"point_group_within_0.04_Å": "1", "in_words": "One Mn has 7 O at 2.08 to 2.46 Å, and lies on a site of Hf, which in the perfect crystal has 7 neighbours at a mean 2.15 Å. The largest moments, in μB, are 4.56 on Mn.", "nearest_atoms_Å": ["Mn 0.00 0.00 0.00", "O -0.93 1.67 -0.83", "O -1.44 -1.08 1.22", "O 1.78 1.00 -0.85", "O 0.55 0.94 1.93", "O 1.28 -1.48 1.26", "O 1.14 -1.51 -1.36", "O -1.67 -1.16 -1.40"]}, "Bader_charges_and_volumes_in_HSE06": "Mn +1.57 e and 9.7 Å³", "elastic_dipole_eV": {"HSE06": [1.8, 9.3, 8.7, -0.2, 0.4, 0.4], "DD-r²SCAN": [2.0, 9.6, 9.0, -0.2, 0.3, 0.3], "r²SCAN": [1.4, 8.5, 8.3, -0.1, 0.3, 0.3]}, "relaxation_volume_Å3": {"HSE06": 4.6, "DD-r²SCAN": 4.7, "r²SCAN": 4.4}, "relaxation_volume_with_the_Fermi_level_at_the_conduction_band_Å3": {"HSE06": 1.1, "DD-r²SCAN": 0.4, "r²SCAN": 0.2}, "slopes_of_the_formation_energy": {"meV_per_%_of_biaxial_strain": {"(0 0 1)": {"HSE06": -60, "DD-r²SCAN": -62, "r²SCAN": -49}}, "meV_per_%_of_strain_under_uniaxial_stress": {"[1 0 0]": {"HSE06": 23, "DD-r²SCAN": 25, "r²SCAN": 26}}}}], "levels": [{"transition": "(0/-1)", "above_the_valence_band_eV": {"HSE06": 1.8, "DD-r²SCAN": 2.09, "r²SCAN": 1.61}, "growth_of_its_distance_from_the_valence_band_meV_per_GPa": {"HSE06": 8, "DD-r²SCAN": 9, "r²SCAN": 8}, "growth_of_its_distance_from_the_conduction_band_meV_per_GPa": {"HSE06": 3, "DD-r²SCAN": 4, "r²SCAN": 5}}, {"transition": "(-1/-2)", "above_the_valence_band_eV": {"HSE06": 2.74, "DD-r²SCAN": 3.07, "r²SCAN": 2.35}, "growth_of_its_distance_from_the_valence_band_meV_per_GPa": {"HSE06": 40, "DD-r²SCAN": 41, "r²SCAN": 39}, "growth_of_its_distance_from_the_conduction_band_meV_per_GPa": {"HSE06": -29, "DD-r²SCAN": -27, "r²SCAN": -25}}], "agreement_of_the_methods": "Each of the defect's volumes and slopes has 3 methods. Of the 15 that aren't close to zero, they agree on every sign, and their range is a median 11% of the largest size. They agree on the order of the charges' volumes.", "series_in_HSE06": {"hydrostatic_pressure": {"volume_change_%": [-1.5, 0.0, 1.5], "pressure_GPa": [3.38, 0.0, -3.06], "band_gap_eV": [5.668, 5.627, 5.598], "charge_0": {"change_in_formation_energy_meV": [-70, 0, 52], "mean_distance_from_Mn_to_its_5_nearest_O_Å": [1.925, 1.934, 1.943]}, "charge_-1": {"change_in_formation_energy_meV": [-40, 0, 34], "mean_distance_from_Mn_to_its_5_nearest_O_Å": [2.015, 2.022, 2.029]}, "charge_-2": {"change_in_formation_energy_meV": [96, 0, -92], "mean_distance_from_Mn_to_its_6_nearest_O_Å": [2.213, 2.223, 2.234]}, "(0/-1)_above_the_valence_band_eV": [1.834, 1.804, 1.785], "(-1/-2)_above_the_valence_band_eV": [2.877, 2.742, 2.616]}, "biaxial_strain_on_(0 0 1)": {"strain_%": [-2.0, -1.0, 0.0, 1.0, 2.0], "stress_GPa": [-10.21, -4.89, 0.0, 4.36, 8.01], "volume_change_per_unit_strain": 1.42, "band_gap_eV": [5.648, 5.638, 5.627, 5.625, 5.643], "rise_of_the_valence_top_beyond_its_mean_slope_meV": [0, -1, 0, -4, -19], "charge_0": {"change_in_formation_energy_meV": [-178, -74, 0, 37, 24], "mean_distance_from_Mn_to_its_5_nearest_O_Å": [1.911, 1.923, 1.934, 1.944, 1.953]}, "charge_-1": {"change_in_formation_energy_meV": [-206, -89, 0, 70, 124], "mean_distance_from_Mn_to_its_5_nearest_O_Å": [2.009, 2.015, 2.022, 2.029, 2.036]}, "charge_-2": {"change_in_formation_energy_meV": [82, 54, 0, -63, -124], "mean_distance_from_Mn_to_its_6_nearest_O_Å": [2.205, 2.214, 2.223, 2.233, 2.24]}, "(0/-1)_above_the_valence_band_eV": [1.776, 1.788, 1.804, 1.836, 1.904], "(-1/-2)_above_the_valence_band_eV": [3.029, 2.884, 2.742, 2.608, 2.494]}, "uniaxial_stress_along_[1 0 0]": {"strain_%": [-1.0, 0.0, 1.0], "stress_GPa": [-3.24, 0.0, 2.98], "volume_change_per_unit_strain": 0.55, "band_gap_eV": [5.607, 5.627, 5.648], "charge_0": {"change_in_formation_energy_meV": [12, 0, -29], "mean_distance_from_Mn_to_its_5_nearest_O_Å": [1.93, 1.934, 1.937]}, "charge_-1": {"change_in_formation_energy_meV": [-30, 0, 23], "mean_distance_from_Mn_to_its_5_nearest_O_Å": [2.021, 2.022, 2.023]}, "charge_-2": {"change_in_formation_energy_meV": [-28, 0, 20], "mean_distance_from_Mn_to_its_6_nearest_O_Å": [2.222, 2.223, 2.224]}, "(0/-1)_above_the_valence_band_eV": [1.761, 1.804, 1.856], "(-1/-2)_above_the_valence_band_eV": [2.744, 2.742, 2.739]}}, "run_times": ["HSE06 relaxation and search for lower states of the perfect supercell, in the DFT code (144 atoms): 38 s on one H100.", "HSE06 relaxation and search for lower states, in the DFT code, 3 runs (144 atoms): 34 to 46 s each on one H200.", "HSE06 relaxations and searches for lower states under strain of the perfect supercell, in the DFT code, 2 runs (144 atoms): 71 to 140 s each on one H200.", "HSE06 relaxations and searches for lower states under strain of the perfect supercell, in the DFT code (144 atoms): 72 s on one H100.", "HSE06 relaxations and searches for lower states under strain, in the DFT code, 3 runs (144 atoms): 232 to 262 s each on one H200.", "DD-r²SCAN relaxation and search for lower states of the perfect supercell, in the DFT code (144 atoms): 51 s on one H100.", "DD-r²SCAN relaxation and search for lower states, in the DFT code, 3 runs (144 atoms): 42 to 47 s each on one H200.", "r²SCAN relaxation and search for lower states of the perfect supercell, in the DFT code (144 atoms): 185 s on 8 vCPUs (AMD EPYC).", "r²SCAN relaxation and search for lower states, in the DFT code, 3 runs (144 atoms): 317 to 432 s each on 8 vCPUs (AMD EPYC)."]}